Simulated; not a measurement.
{"material": "amorphous Si₅₃Sc₂₇Al₂₀ oxide", "family": "silicate, aluminate and oxynitride glasses", "design": {"Al": 20, "Mg": 0, "Sr": 0, "La": 0, "Y": 0, "Sc": 27, "Ta": 0, "Ti": 0, "nitrogen": 0}, "nominal_atomic_percent": {"Si": 19.17, "Sc": 9.77, "Al": 7.23, "O": 63.83}, "method": "One small cell of this glass, which a learned potential quenched from the melt. r²SCAN in the DFT code relaxed the atoms without spin, in a cell whose volume the potential had set, and HSE06 was run on the result. A gap lies between a cell's highest filled and lowest empty levels at Γ, so tail and defect states count. The formation energy is from the elements' crystals and O₂ and N₂ molecules, with no correction. The quench is many orders of magnitude faster than any real melt's, and the glass has no hydrogen or pores, so a deposited film may be denser or lighter. This composition may crystallise or unmix when it is really melted.", "check_against_measurements": "None of these values has been checked against measurements.", "atoms_in_the_cell": {"Al": 6, "O": 51, "Sc": 8, "Si": 15}, "shows_crystalline_order": false, "formation_energy_ev_per_atom": -3.158, "r2scan_gap_ev": 4.193, "hse06_gap_ev": 5.627, "relaxation": {"converged": true, "steps": 6, "energy_change_ev": -0.113, "largest_force_left_ev_per_angstrom": 0.045}, "structure_from_the_learned_potential": {"cubic_cell_side_angstrom": 10.275, "positions_angstrom": {"Al": [[1.453, 3.742, 1.182], [3.923, 5.593, 4.419], [8.332, 1.468, 7.754], [3.666, 9.408, 8.413], [3.104, 4.298, 7.043], [2.788, 8.609, 5.397]], "O": [[1.605, 1.458, 4.289], [8.277, 5.39, 2.451], [4.492, 0.626, 8.159], [1.469, 3.8, 7.615], [6.706, 2.115, 8.305], [8.54, 0.816, 9.52], [10.147, 7.043, 3.28], [6.243, 3.798, 1.625], [4.634, 6.302, 0.142], [4.837, 1.403, 1.999], [8.517, 2.953, 1.309], [7.901, 2.097, 6.07], [3.351, 7.114, 4.884], [0.293, 8.107, 8.947], [7.509, 7.678, 7.092], [9.618, 9.995, 1.55], [2.765, 4.402, 5.261], [2.516, 9.093, 7.074], [9.936, 3.502, 5.141], [0.526, 4.596, 2.44], [3.965, 9.823, 4.796], [6.174, 5.846, 8.473], [8.873, 10.055, 7.1], [0.913, 2.88, 10.112], [8.834, 6.13, 8.685], [9.971, 6.442, 0.714], [2.683, 4.82, 0.593], [2.718, 9.509, 9.898], [7.622, 3.285, 3.878], [2.317, 9.995, 2.28], [3.969, 5.446, 2.62], [6.965, 0.221, 0.975], [8.295, 8.399, 10.173], [9.444, 2.885, 8.066], [4.475, 3.138, 7.246], [3.583, 5.663, 7.979], [9.254, 1.168, 3.935], [2.61, 7.49, 1.406], [5.236, 1.694, 4.836], [7.822, 4.956, 6.645], [4.653, 9.138, 1.379], [5.395, 4.92, 4.98], [8.782, 8.461, 4.989], [4.709, 8.045, 8.448], [4.918, 2.662, 9.901], [0.063, 6.427, 5.911], [6.529, 9.757, 5.936], [1.039, 8.779, 4.818], [6.173, 9.893, 3.415], [2.541, 2.877, 2.352], [1.112, 1.146, 8.102]], "Sc": [[7.087, 2.254, 0.149], [3.321, 1.134, 3.454], [6.152, 3.403, 5.74], [9.834, 4.693, 6.833], [1.42, 3.423, 4.124], [0.384, 10.258, 3.252], [4.325, 3.432, 1.392], [0.672, 9.581, 7.743]], "Si": [[8.751, 2.421, 4.742], [7.51, 6.172, 7.669], [0.729, 2.623, 8.553], [9.795, 5.894, 2.214], [8.496, 9.947, 0.423], [5.653, 10.265, 1.935], [7.686, 3.882, 2.338], [10.161, 7.572, 4.815], [3.016, 9.063, 1.126], [3.452, 6.125, 1.225], [5.037, 2.093, 8.381], [5.527, 0.103, 4.849], [4.701, 6.489, 8.775], [7.918, 8.992, 6.267], [9.434, 7.296, 9.714]]}}, "structure_relaxed_by_dft": {"cubic_cell_side_angstrom": 10.275, "positions_angstrom": {"Al": [[1.489, 3.754, 1.153], [3.964, 5.597, 4.394], [8.335, 1.454, 7.761], [3.685, 9.407, 8.421], [3.098, 4.31, 7.038], [2.818, 8.588, 5.414]], "O": [[1.557, 1.47, 4.248], [8.308, 5.375, 2.495], [4.469, 0.657, 8.173], [1.474, 3.767, 7.604], [6.708, 2.111, 8.296], [8.55, 0.838, 9.537], [10.185, 7.042, 3.311], [6.283, 3.786, 1.629], [4.642, 6.337, 0.117], [4.801, 1.427, 2.026], [8.562, 2.955, 1.334], [7.92, 2.086, 6.084], [3.385, 7.104, 4.883], [0.221, 8.116, 8.909], [7.494, 7.666, 7.102], [9.581, 9.983, 1.558], [2.777, 4.398, 5.235], [2.539, 9.081, 7.085], [9.939, 3.477, 5.101], [0.561, 4.627, 2.402], [3.958, 9.83, 4.765], [6.12, 5.794, 8.401], [8.851, 10.037, 7.114], [0.943, 2.86, 10.104], [8.754, 6.137, 8.756], [9.952, 6.518, 0.741], [2.72, 4.822, 0.562], [2.722, 9.471, 9.894], [7.626, 3.245, 3.882], [2.271, 9.978, 2.274], [4.002, 5.431, 2.595], [6.944, 0.293, 0.972], [8.24, 8.433, 10.178], [9.447, 2.892, 8.07], [4.497, 3.174, 7.261], [3.541, 5.699, 7.954], [9.228, 1.099, 3.976], [2.635, 7.482, 1.436], [5.238, 1.7, 4.879], [7.841, 4.949, 6.666], [4.644, 9.176, 1.401], [5.416, 4.884, 4.967], [8.789, 8.438, 5.014], [4.744, 8.056, 8.415], [4.953, 2.687, 9.901], [0.081, 6.397, 5.93], [6.513, 9.74, 5.929], [1.036, 8.776, 4.884], [6.193, 9.945, 3.408], [2.559, 2.898, 2.353], [1.072, 1.113, 8.09]], "Sc": [[7.12, 2.317, 0.134], [3.26, 1.095, 3.425], [6.153, 3.396, 5.768], [9.821, 4.658, 6.794], [1.437, 3.448, 4.098], [0.337, 10.237, 3.241], [4.367, 3.42, 1.399], [0.681, 9.549, 7.696]], "Si": [[8.747, 2.384, 4.741], [7.491, 6.164, 7.684], [0.728, 2.603, 8.546], [9.808, 5.914, 2.225], [8.461, 9.968, 0.429], [5.645, 0.037, 1.94], [7.719, 3.871, 2.362], [10.17, 7.559, 4.852], [3.017, 9.053, 1.129], [3.476, 6.123, 1.207], [5.046, 2.108, 8.38], [5.521, 0.111, 4.836], [4.688, 6.501, 8.748], [7.902, 8.981, 6.274], [9.379, 7.334, 9.723]]}}, "run_times": ["a learned potential's quench at 7 K/ps in LAMMPS, 4 melts to a run, 4 runs (398 to 401 atoms): 4,058 to 4,249 s each on 4 vCPUs (AMD EPYC).", "a learned potential's quench of 6 small cells in LAMMPS (80 atoms): 192 s on 4 vCPUs (AMD EPYC).", "r²SCAN relaxation, 6 runs (80 to 83 atoms): 35 to 59 s each on 16 vCPUs (AMD EPYC).", "r²SCAN single point, 6 runs (80 to 83 atoms): 6 to 14 s each on 16 vCPUs (AMD EPYC).", "HSE06 single point, 6 runs (80 to 83 atoms): 14 to 25 s each on 16 vCPUs (AMD EPYC)."]}